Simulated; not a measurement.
{"what": "One Ar atom of 25 eV hits hydroxylated monoclinic HfO₂(-111), with 2.3 terminal OH and 2.3 bridging OH per nm², after 3.1 exchanges per nm² of OH for Cl, along the normal, as an ion from a plasma would", "aimed_at": "a point 0.1 Å from the highest Hf atom", "series": "Other records change one of the energy, the projectile, the angle, the aim and the surface.", "method": "Born–Oppenheimer dynamics on r²SCAN forces from plane-wave PAW DFT in VASP, at a cutoff of 400 eV, with the PAW files H_GW, O_GW_new, Hf_sv_GW, Cl_h and Ar_GW, the Γ point, Gaussian smearing of 0.08 eV and no dipole correction. Our script moved the atoms by velocity Verlet, with a varying time step. The slab was relaxed in r²SCAN, to forces of 0.04 eV/Å, and starts at rest, with no thermal or zero-point motion. The Ar arrives as a neutral atom with 25 eV far from the surface, and stands for an ion that has been neutralised on its way in. The atoms at the slab's back are on weak springs, with friction and a mass of at least 16 daltons, so that they take up the shock as a deep solid would. Atoms over 4.6 Å to the side of the first contact have a weaker friction, which takes up what would have spread sideways, unless the projectile has touched them or they're off their sites. Spin-polarised states are tried as atoms come loose. They're also tried every 70 steps while a bond is broken. From 164 fs on, up to 32 more trials come every four steps while a recoil of B, C, N, O, S, Se, Mo or W that has been torn from its bonds has no moment, or has come back with a high spin (when a lower one is tried), and up to 20 of them every ten steps while a bond is broken and there's no spin. A torn recoil counts as loose. If a trial's state is lower, and the atom or group that gains the moment is loose, that gets the difference back as motion, having been pulled back by too high a state. Otherwise the difference is lost. Whatever comes clear of the slab is taken out of the cell, and its energy is corrected for the rest of its way by calculating it and the slab apart. The run ends 60 fs after the last atom had 1 eV or was on its way out, or at a limit of time or steps. It goes on for up to 510 fs after the hardest collision while a halogen, or a projectile heavier than He, is driven in and most of the energy is potential, since it may then rebound. This one first stopped at 164 fs, and was continued in case a displaced atom had been slow only at its turning point. If a bond has changed, an atom other than H is over 2 Å from its place, or the slab has gained or lost an atom, it's then relaxed with its back held, which is a sudden quench.", "surface": "The slab was cut from the bulk crystal, with 3 trilayers, of which the lowest is held. Water was split on it, at places that were sought with the learned potential PET-MAD and ranked in r²SCAN+rVV10. Its back has the same ending, which is held too. A terminal OH can lean over to bridge two Hf at almost no change of energy, so an adsorbate can move it. On the like face of ZrO₂ every OH is bridging. The modified layer is the lowest of 5,611 structures that a search on learned potentials tried, of which r²SCAN+rVV10 in our DFT code relaxed and ranked the best. It needn't be the form that a plasma leaves. For this impact it was thickened by 3.2 Å of its crystal. The cell is Hf₄₈Cl₄O₉₈H₈, over 131 Å², and 14.2 Å thick. Here only 39 atoms count as its back, and the rest are free. Before the impact, as judged by distance, 4 of the cell's 4 Cl atoms are already bonded to the host.", "known_errors": "This is one trajectory, and no yield or mean. The first collision changes smoothly with the aim and the energy, but what leaves and what damage stays can change wholly with a shift of a few tenths of an Å, as a real surface's vibrations would bring. The surface is undamaged, where one under a plasma is soon disordered. The electrons stay in their ground state, so an ion's neutralisation energy and any heating of the electrons are left out. Along the part of its path that lies no more than 1 Å outside the slab, Lindhard and Scharff's formula puts the projectile's loss to them at 1.3 eV (5% of its energy), which is only a rough guide for so slow an atom, and ignores the slab's gap, which should lessen it. The usual cells' sizes and frictions were tested with the learned potential NEP89 and a ZBL repulsion, on 780 impacts of Ar at 25 to 75 eV on 13 surfaces, against cells of about 800 to 1,500 atoms, which for the amorphous ones were wider but no deeper. The projectile's fate was the same in 97%, and the energy that it kept differed by a mean 0.4% of the impact's. Where either cell lost an atom off its top, both lost as many in about 70%. The counts of broken bonds differed by 28% of their mean. This sort of impact hasn't been checked against measurements.", "doubts": ["Some of these results are doubtful; see the notes after them."], "depths": "Depths count down from the host's top, which is the highest atom of its own elements in the slab at rest, outside any loose molecule, and are negative above that. Bonds are judged by distance.", "first_atoms_near_the_line_of_flight_in_r²SCAN": [{"atom": "O", "depth_Å": 0.0, "off_the_line_by_Å": 1.87, "bonded_to": "2 Hf and 1 H", "its_shortest_bond_Å": 0.97, "Bader_charge_e": -1.34}, {"atom": "Hf", "depth_Å": 0.96, "off_the_line_by_Å": 0.1, "bonded_to": "1 Cl and 6 O", "its_shortest_bond_Å": 2.02, "Bader_charge_e": 2.67}, {"atom": "O", "depth_Å": 2.53, "off_the_line_by_Å": 1.22, "bonded_to": "3 Hf", "its_shortest_bond_Å": 2.02, "Bader_charge_e": -1.28}, {"atom": "O", "depth_Å": 2.26, "off_the_line_by_Å": 1.78, "bonded_to": "4 Hf", "its_shortest_bond_Å": 2.13, "Bader_charge_e": -1.34}], "outcome_in_r²SCAN": "The Ar is reflected, and keeps 11.02 eV (44.1% of its energy). Nothing else leaves within 543 fs. No bond is left broken or new.", "the_trajectory_in_r²SCAN": {"fs": 543, "steps": 368, "the_projectile's_greatest_depth_Å": -0.54, "its_closest_approaches_Å": {"Cl": 2.5, "H": 2.28, "Hf": 1.58, "O": 2.09}, "what_came_clear": [{"what": "Ar", "through": "the top", "clear_after_fs": 74, "kinetic_energy_far_away_eV": 11.02, "degrees_from_the_normal": 22, "turned_by_degrees": 158, "cost_of_the_rest_of_its_way_when_taken_out_eV": 0.03}], "greatest_kinetic_energy_of_one_of_the_slab's_atoms_eV": {"O": {"in_the_trajectory": 1.24, "from_a_head-on_collision_of_two_free_atoms": 20.42}, "Hf": {"in_the_trajectory": 10.57, "from_a_head-on_collision_of_two_free_atoms": 14.94}, "H": {"in_the_trajectory": 0.26, "from_a_head-on_collision_of_two_free_atoms": 2.4}, "Cl": {"in_the_trajectory": 0.56, "from_a_head-on_collision_of_two_free_atoms": 24.91}}, "where_the_energy_is_at_the_end_eV": {"the_motion_of_all_that_left": 11.02, "the_motion_of_all_that_stayed": 4.21, "potential_energy": 4.73, "taken_up_by_friction": 6.41, "lost_by_the_total's_error": -1.37}, "some_steps": {"columns": ["fs", "the projectile's depth, Å", "its kinetic energy, eV", "its nearest atom, Å", "the slab's kinetic energy, eV", "the potential energy, eV"], "rows": [[1.2, -3.67, 25.02, "H 3.66", 0.0, -0.02], [7.1, -3.02, 24.99, "H 3.16", 0.0, 0.02], [13.0, -2.37, 24.73, "H 2.74", 0.0, 0.28], [18.9, -1.73, 23.87, "H 2.41", 0.04, 1.11], [25.0, -1.1, 20.33, "Hf 2.06", 0.31, 4.34], [32.8, -0.55, 1.29, "Hf 1.58", 3.92, 19.95], [36.8, -0.6, 3.77, "Hf 1.73", 9.2, 12.01], [47.0, -1.19, 10.58, "O 2.64", 11.46, 3.03], [56.0, -1.8, 10.98, "O 2.92", 10.17, 3.94], [65.0, -2.41, 11.06, "O 3.27", 8.95, 5.07], [74.0, -3.02, 11.05, "H 3.70", 8.18, 5.86], [114.5, null, null, null, 4.69, 9.38], [519.5, null, null, null, 3.98, 5.27]]}}, "the_hardest_collision": {"about": "The step with the greatest force on the projectile, before anything had left. Its potential energy counts from the slab at rest and the projectile far away, and is a single point in each method on r²SCAN's structures.", "fs": 32.8, "depth_Å": -0.55, "nearest_atom": "Hf", "distance_Å": 1.58, "r²SCAN_force_eV_per_Å": 70.3, "the_projectile's_kinetic_energy_eV": 1.29, "potential_energy_eV": {"r²SCAN": 19.95, "r²SCAN+rVV10": 19.75, "PBEsol": 19.16, "RPBE": 20.84}, "the_methods'_spread": "1.68 eV, which is 7% of the impact's energy"}, "starting_structure": {"about": "36 atoms at and beneath the first contact, relaxed in r²SCAN. All places are in Cartesian Å, with x and y from the aim, and z from the host's top. The line of flight crosses x = y = 0 at z = -0.96.", "cell": [[11.87, 0.0, 0.0], [-4.945, 11.033, 0.0], [0.0, 0.0, 28.2]], "r²SCAN_gap_on_these_k-points_eV": 4.37, "atoms": ["Cl -2.35 -0.47 0.85", "Cl 3.00 -4.05 0.83", "Cl 3.70 3.34 0.82", "H 1.56 -1.59 0.77", "Cl -3.97 2.72 0.57", "O 1.58 -1.00 0.00", "O -1.10 1.85 -0.63", "O 4.50 -1.82 -0.62", "O -0.33 5.34 -0.84", "O -0.95 -2.04 -0.90", "Hf -0.09 -0.03 -0.96", "O 1.33 1.59 -0.97", "Hf 0.11 3.38 -1.34", "Hf -0.55 -3.99 -1.37", "Hf -3.02 -1.52 -1.41", "Hf 3.22 2.16 -1.43", "O -4.18 0.30 -1.45", "O 1.41 -3.39 -1.61", "O 2.05 3.97 -1.61", "Hf 2.70 -1.81 -1.65", "Hf -2.88 1.84 -1.67", "O 3.60 0.16 -2.04", "O -2.00 3.84 -2.04", "O -2.67 -3.52 -2.05", "O -1.78 0.05 -2.26", "O 0.98 -0.73 -2.53", "O 0.05 2.97 -3.28", "O 2.82 2.10 -3.62", "O -3.45 -1.57 -3.61", "O -2.67 1.95 -3.80", "O 2.95 -1.72 -3.81", "O -1.03 -1.85 -4.34", "Hf -2.16 -0.04 -4.43", "Hf 0.90 -1.23 -4.53", "O -0.21 0.56 -4.66", "Hf 1.05 2.14 -4.86"]}, "notes_on_the_results": {"doubts": ["The total energy rose by up to 1.37 eV (5% of the impact's energy)."]}, "run_times": ["r²SCAN relaxation in VASP (158 atoms): 2,559 s on 32 vCPUs (AMD EPYC).", "single points of a free atom or molecule in VASP, in several spin states (r²SCAN) (1 atoms): 32 s on 16 vCPUs (AMD EPYC).", "a leg of a r²SCAN trajectory in VASP, 8 runs (159 atoms): 4,452 to 7,911 s each on 32 vCPUs (AMD EPYC, Intel Xeon).", "r²SCAN relaxation in VASP, after an impact, 2 runs (158 atoms): 4,581 to 7,104 s each on 32 vCPUs (AMD EPYC, Intel Xeon).", "single points in VASP (r²SCAN, r²SCAN+rVV10, PBEsol, RPBE), 2 runs (158 to 159 atoms): 432 to 769 s each on 32 vCPUs (AMD EPYC).", "single points of a free atom or molecule in VASP, in several spin states (r²SCAN, r²SCAN+rVV10, PBEsol, RPBE) (1 atoms): 54 s on 16 vCPUs (AMD EPYC).", "r²SCAN single point in VASP, with Bader's charges by critic2 (158 atoms): 491 s on 32 vCPUs (AMD EPYC)."]}